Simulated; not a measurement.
{"material": "R-3m Ge₄As₂Te₇(0001) on Fm-3m SrF₂(111)", "family": "junctions of semiconductors and insulators", "design": {"substrate": "SrF2", "film": "Ge4As2Te7", "fit": 1}, "method": "One abrupt interface between two stoichiometric slabs in vacuum, at 0 K, with the film strained to the substrate. Indices are on the axes of each space group's standard setting. Each crystal was relaxed beforehand in r²SCAN+rVV10 in VASP. The learned potential PET-MAD ranked its faces and endings, and with D3 chose the arrangement, and but for magnetic metals and some other magnets set the film's thinning and inner displacements and each slab's far face, which DFT holds as they are. r²SCAN+rVV10 in our DFT code (PAW, 480 eV, dipole correction) relaxed up to 6 Å on each side of the interface, and the same atoms of each slab alone, for up to three pairs of endings. The values are those of the pair with the highest work of separation less the cost of its two cuts, which is the potential's less what the bare slabs gain in DFT. Band edges are those of the unstrained bulk crystals in HSE06, plus any spin–orbit shift, lined up by the atoms' potentials in each slab's middle, and followed to the interface along any field there. The spin–orbit shifts of Ge₄As₂Te₇ are HSE06's own, on that build. They're how far the whole zone's edges move, against the mean potential, when the coupling is turned on. The spin–orbit shifts of SrF₂ are from r²SCAN in VASP.", "check_against_measurements": {"summary": "The valence offsets were compared with published measurements on 103 pairs, whatever face was measured, and the conduction offsets on 40, many of them derived from measured gaps. They were 0.91 and 0.93 eV off (root mean square). Half of the valence offsets were within 0.38 eV, but 19 missed by over 1 eV, and the worst by 3.9 eV. Sorted afterwards, those with a face that is said to be made neutral by a partly filled plane, or with a warning of a field, did no better than predicting no change, and those with a gap of over 6 eV were about 1.2 eV off. The work and the dipole are unchecked. About a fifth of the library was added after this comparison: most of its magnets, ordered alloys and semimetals, every crystal of over 24 atoms, and those with Pr, Nd or a noble gas.", "properties": {"valence offset": {"bar": "missed, with a mean error in a change of 0.92 eV, against a bar of 0.35 and 1.76 for predicting no change", "least_change_taken_as_resolved": "0.95 eV"}, "conduction offset": {"bar": "missed, with a mean error in a change of 0.70 eV, against a bar of 0.35 and 1.42 for predicting no change", "least_change_taken_as_resolved": "0.95 eV"}}}, "known_limit": "Our DFT code often warns that a k-mesh, which is shifted off Γ, lacks the crystal's symmetry. For 107 bulk crystals with that warning, the HSE06 gaps were within 0.1 eV of VASP's. Its effect on the slabs is untested.", "warnings": ["Nothing tests how far the two crystals would react in time, or whether this interface could be grown. Other faces, endings or oxygen contents can give very different values."], "caution": "Some of these results are doubtful; see the notes after them.", "substrate": {"formula": "SrF2", "space_group": "Fm-3m", "lattice_lengths_A": [5.774, 5.774, 5.774], "face": "(111)", "cells_in_the_ending": 1, "outer_planes_before_relaxing": "F, Sr at 0.8 Å, F at 1.7 Å", "on_the_relaxed_bare_face": "each element's outermost atom lies at a depth of 0.0 Å for F and 0.8 Å for Sr", "hse06_gap_eV": 9.07, "r2scan_rvv10_gap_without_spin_orbit_coupling_eV": 7.5, "spin_orbit_coupling_included": true, "bare_ionisation_energy_eV": 9.4, "bare_electron_affinity_eV": 0.33}, "film": {"formula": "Ge4As2Te7", "space_group": "R-3m", "lattice_lengths_A": [4.142, 4.142, 70.963], "face": "(0001)", "cells_in_the_ending": 1, "outer_planes_before_relaxing": "Te, As at 1.5 Å", "on_the_relaxed_bare_face": "each element's outermost atom lies at a depth of 0.0 Å for Te, 1.5 Å for As and 5.1 Å for Ge", "note": "The lattice lengths are the unstrained crystal's, and the bare levels the strained film's.", "hse06_gap_eV": 0.12, "r2scan_rvv10_gap_without_spin_orbit_coupling_eV": 0.11, "spin_orbit_coupling_included": true, "bare_ionisation_energy_eV": 4.4, "bare_electron_affinity_eV": 4.28}, "fit": "1 cell of Ge₄As₂Te₇(0001) on 1 of SrF₂(111), with [11-20] along [10-1], in 14.4 Å² and 31 atoms; the film is strained by −1.4% and −1.4% in the plane and +1.5% along its normal", "values": {"valence_offset_eV": 4.86, "conduction_offset_eV": -4.09, "work_of_separation_J_per_m2": 0.27, "shortest_distance_across_A": 3.69, "interface_dipole_eV": -0.14, "alignment": "straddling (type I), with the lower conduction edge in Ge₄As₂Te₇ and the higher valence edge in Ge₄As₂Te₇"}, "standard_errors": {}, "definitions": {"valence_offset_eV": "The film's valence edge less the substrate's.", "conduction_offset_eV": "The film's conduction edge less the substrate's.", "work_of_separation_J_per_m2": "The energy to part the interface into two relaxed slabs, with the film still strained.", "shortest_distance_across_A": "The shortest distance between an atom of the substrate and one of the film.", "interface_dipole_eV": "How far joining raises the film's levels against the substrate's, from where a common vacuum level puts them."}, "search": ["the learned potential PET-MAD, with D3's dispersion, relaxed 32 placings, and has a work of separation of 0.32 J/m² for this one", "SrF₂ ends, before relaxing and in one cell of its face, in F, Sr at 0.8 Å, F at 1.7 Å", "Ge₄As₂Te₇ ends, before relaxing and in one cell of its face, in Te, As at 1.5 Å"], "other_endings": [], "bonding": "shortest distance across 3.69 Å (Te–Sr, the film's atom first); contacts within 1.17 times their covalent radii and 0.7 Å of both atoms' shortest: Te–Sr 6.9 per nm² at 3.69 Å", "structure": {"cell_A": [[4.083, 0.0, 0.0], [-2.041, 3.536, 0.0], [0.0, 0.0, 56.0]], "symbols": "F Sr F F Sr F F Sr F F Sr F F Sr F F Sr F Te As Te Ge Te Ge Te Ge Te Ge Te As Te", "substrate_atoms": 18, "positions_from_the_learned_potential_A": [[0.0, 0.0, 6.99], [2.04, 1.18, 7.8], [0.0, 2.36, 8.64], [2.04, 1.18, 10.28], [-0.0, 2.36, 11.12], [0.0, 0.0, 11.96], [0.0, 2.36, 13.62], [0.0, 0.0, 14.46], [2.04, 1.18, 15.29], [0.0, 0.0, 16.96], [2.04, 1.18, 17.79], [0.0, 2.36, 18.62], [2.04, 1.18, 20.29], [-0.0, 2.35, 21.12], [0.0, 0.0, 21.97], [0.0, 2.36, 23.61], [0.0, 0.0, 24.44], [2.04, 1.18, 25.27], [2.04, 3.52, 49.01], [-0.0, 2.33, 47.45], [2.04, 1.16, 45.59], [2.04, 3.51, 43.9], [-0.01, 2.33, 42.08], [2.04, 1.15, 40.34], [2.03, 3.51, 38.56], [-0.01, 2.33, 36.77], [2.03, 1.16, 35.03], [2.04, 3.51, 33.22], [-0.01, 2.34, 31.53], [2.04, 1.15, 29.66], [2.04, 3.51, 28.12]], "relaxed_positions_A": [[0.0, 0.0, 6.99], [2.04, 1.18, 7.8], [0.0, 2.36, 8.64], [2.04, 1.18, 10.28], [-0.0, 2.36, 11.12], [0.0, 0.0, 11.96], [0.0, 2.36, 13.62], [0.0, 0.0, 14.46], [2.04, 1.18, 15.29], [0.0, 0.0, 16.96], [2.04, 1.18, 17.79], [0.0, 2.36, 18.62], [2.04, 1.18, 20.29], [-0.0, 2.36, 21.12], [0.0, 0.0, 21.96], [0.0, 2.36, 23.6], [0.0, 0.0, 24.44], [2.04, 1.18, 25.25], [2.03, 3.52, 49.03], [-0.01, 2.33, 47.46], [2.03, 1.16, 45.6], [2.03, 3.51, 43.92], [-0.01, 2.34, 42.1], [2.03, 1.16, 40.36], [2.03, 3.52, 38.57], [-0.01, 2.33, 36.79], [2.03, 1.16, 35.05], [2.03, 3.51, 33.23], [0.0, 2.33, 31.52], [2.03, 1.16, 29.65], [2.04, 3.51, 28.12]], "largest_force_eV_per_A": 0.047}, "notes_on_the_results": {"warnings": ["Spin–orbit coupling may close or invert Ge₄As₂Te₇'s gap, so its edges may be out by a few tenths of an eV.", "The comparison with measurements had no search of the whole zone, and took every spin–orbit shift from r²SCAN, so it doesn't test how the edges of Ge₄As₂Te₇ are found here."]}, "run_times": ["structure search with the learned potential PET-MAD and D3 (31 atoms): 77 s on 16 vCPUs (Intel Xeon).", "r²SCAN+rVV10 potentials and edges of a bulk crystal in our DFT code, 2 runs (3 to 13 atoms): 8 s each on 16 vCPUs (AMD EPYC, Intel Xeon).", "HSE06 band edges of a bulk crystal in our DFT code, 2 runs (3 to 13 atoms): 9 to 43 s each on 16 vCPUs (AMD EPYC, Intel Xeon).", "r²SCAN+rVV10 relaxation of a slab in our DFT code, 3 runs (13 to 31 atoms): 19 to 148 s each on 16 vCPUs (Intel Xeon).", "r²SCAN+rVV10 single point of a slab in our DFT code, 3 runs (13 to 31 atoms): 12 to 55 s each on 16 vCPUs (Intel Xeon).", "HSE06 band edges of SrF₂, at listed points and over the zone, in our DFT code (3 atoms): 7 s on 16 vCPUs (AMD EPYC).", "HSE06 band edges of Ge₄As₂Te₇, at listed points and over the zone, in our DFT code (13 atoms): 103 s on 16 vCPUs (AMD EPYC).", "HSE06 band edges of Ge₄As₂Te₇ over the zone, without and with spin–orbit coupling, each started from r²SCAN, in our DFT code (13 atoms): 436 s on 16 vCPUs (Intel Xeon)."]}